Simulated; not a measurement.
{"formula": "Li4(OH)3I", "space_group": "P2_1/m", "property": "band gap", "method": {"name": "HSE06, without phonons or spin–orbit coupling, but for the values that name the coupling", "program": "dft", "known_error": "In our tests on crystals other than halides to which it gave 4 to 6 eV, HSE06 missed 14 measured band gaps by 0.4 eV on average, nearly always too narrow, and 28 edges of absorption by as much, either way."}, "notes": ["The change that spin–orbit coupling makes to the gap is from HSE06 made self-consistent with it."], "values": {"band_gap_eV": 5.61, "gap_type": "direct", "valence_top_at": "Γ", "conduction_bottom_at": "Γ", "least_direct_gap_eV": 5.61, "band_gap_with_spin_orbit_eV": 5.32, "least_direct_gap_with_spin_orbit_eV": 5.32}, "structure": {"cell": {"a": 5.436, "b": 7.798, "c": 6.954, "beta": 92.93}, "sites": [["Li", "2e", 0.0891, 0.25, 0.284], ["Li", "2e", 0.4201, 0.25, 0.0717], ["Li", "4f", 0.1525, 0.5287, 0.8801], ["O", "2e", 0.7402, 0.25, 0.2084], ["O", "4f", 0.2052, 0.0617, 0.1348], ["H", "2e", 0.665, 0.25, 0.3313], ["H", "4f", 0.294, 0.5198, 0.2161], ["I", "2e", 0.3296, 0.25, 0.6508]], "relaxed_in": "r²SCAN", "starting_structure": "a guess, made by putting other elements into another crystal's structure, and relaxing or resizing it with learned potentials"}, "ground_state": {"method": "r²SCAN", "program": "dft", "energy_above_hull_meV_per_atom": 0, "band_gap_eV": 4.99, "band_gap_with_spin_orbit_eV": 4.75, "magnetic_order": "none"}, "run_times": {"this_property": ["HSE06 single point with band energies (22 atoms, 20 k-points, bands at 6 k-points): 11 s on 16 vCPUs (AMD EPYC).", "HSE06 single point (22 atoms, 16 k-points): 13 s on 16 vCPUs (AMD EPYC).", "HSE06+SOC single point (22 atoms, 16 k-points): 59 s on 16 vCPUs (AMD EPYC).", "Together these used 22 vCPU-minutes."]}}